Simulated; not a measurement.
{"series": "3 layers of InSe, stacked as AbbA BccB AbbA", "what_changes": "the vertical field", "about": "These values are gathered from the members' own records, and the series may have further members that aren't given here. A pair of members is compared in the methods that have both. The methods disagree on it if two put it in opposite orders, each by more than any stated margin, and it's otherwise too close to tell if one is within that margin. Signs are counted likewise. A percentage is null where the mean size is within the margin. Agreement between methods doesn't show that they're right.", "quantities": [{"quantity": "the gap in the stack, in eV", "methods_and_checks": ["Plane-wave PAW DFT in VASP, for free-standing layers with static nuclei, each in its method's own structure. Any values in HSE06 or the RPA are instead single points on the r²SCAN+rVV10 structures. Each layer's type of structure is assumed, and it may never have been made in that form. A stacking's letters are its planes' sites from the bottom, with capitals for the anions and a space between layers. A step is the electrostatic potential in the vacuum above less that below. The response to a field wasn't checked against measurements. The atoms are held."], "members": [{"member": "−2 V/nm", "r²SCAN+rVV10": 1.17, "rev-vdW-DF2": 0.664, "LDA": 0.759, "HSE06": 1.491}, {"member": "−1 V/nm", "r²SCAN+rVV10": 1.261, "rev-vdW-DF2": 0.701, "LDA": 0.79}, {"member": "−0.4 V/nm", "r²SCAN+rVV10": 1.288, "rev-vdW-DF2": 0.712, "LDA": 0.799}, {"member": "0 V/nm", "r²SCAN+rVV10": 1.293, "rev-vdW-DF2": 0.714, "LDA": 0.801, "HSE06": 1.63}, {"member": "+0.4 V/nm", "r²SCAN+rVV10": 1.288, "rev-vdW-DF2": 0.712, "LDA": 0.799}, {"member": "+1 V/nm", "r²SCAN+rVV10": 1.261, "rev-vdW-DF2": 0.701, "LDA": 0.79}, {"member": "+2 V/nm", "r²SCAN+rVV10": 1.17, "rev-vdW-DF2": 0.664, "LDA": 0.759, "HSE06": 1.491}], "agreement": {"margin": 0.003, "all methods": {"on_each_member's_sign": {"agree": 7, "disagree": 0}, "on_each_pair's_order": {"agree": 16, "disagree": 0, "too_close_to_tell": 5}}, "rev-vdW-DF2 against r²SCAN+rVV10": {"on_each_member's_sign": {"agree": 7, "disagree": 0}, "on_each_pair's_order": {"agree": 16, "disagree": 0, "too_close_to_tell": 5}, "mean_difference": -0.552, "mean_absolute_difference_as_percent_of_the_mean_size": 44.2, "mean_absolute_difference_in_changes_between_members_as_percent_of_their_mean_size": 59.3}, "LDA against r²SCAN+rVV10": {"on_each_member's_sign": {"agree": 7, "disagree": 0}, "on_each_pair's_order": {"agree": 16, "disagree": 0, "too_close_to_tell": 5}, "mean_difference": -0.462, "mean_absolute_difference_as_percent_of_the_mean_size": 37.0, "mean_absolute_difference_in_changes_between_members_as_percent_of_their_mean_size": 66.0}, "HSE06 against r²SCAN+rVV10": {"on_each_member's_sign": {"agree": 3, "disagree": 0}, "on_each_pair's_order": {"agree": 2, "disagree": 0, "too_close_to_tell": 1}, "mean_difference": 0.326, "mean_absolute_difference_as_percent_of_the_mean_size": 26.9, "mean_absolute_difference_in_changes_between_members_as_percent_of_their_mean_size": 13.0}}}]}